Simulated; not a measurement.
{"formula": "Rb3Sr2BiO6", "space_group": "C2/m", "property": "Bader charges", "method": {"name": "r²SCAN, with Bader's analysis of the density", "program": "our DFT code", "known_error": "In our tests on over 100 crystals, our DFT code's and VASP's mean charges of an element differed by 0.01 e in the median, and by about 0.3 e at most, in perchlorates, where our DFT code's match a calculation with all the electrons."}, "notes": ["A Bader charge is not an oxidation state: in a salt it's usually smaller, and in an alloy it also counts how the atoms share the space.", "Our own script averages the atoms' charges, and gives any maximum of the density on a bond between two like atoms of a non-metal or metalloid to those atoms.", "The values leave out spin–orbit coupling.", "The remaining notes are on the crystal's structure and ground state.", "The gap in r²SCAN is typically 20 to 30% too narrow, by our tests."], "values": {"mean_charges_e": {"Rb": 0.82, "Sr": 1.58, "Bi": 2.44, "O": -1.34}, "mean_basin_volumes_Å3": {"Rb": 24.4, "Sr": 17.3, "Bi": 13.6, "O": 16.5}}, "structure": {"cell": {"a": 6.271, "b": 10.845, "c": 6.818, "beta": 107.88}, "sites": [["Rb", "2a", 0, 0, 0], ["Rb", "4g", 0, 0.3309, 0], ["Sr", "4h", 0, 0.1665, 0.5], ["Bi", "2d", 0, 0.5, 0.5], ["O", "4i", 0.2743, 0, 0.6864], ["O", "8j", 0.206, 0.3557, 0.6842]], "relaxed_in": "r²SCAN", "starting_structure": "a guess, made by putting other elements into a known structure and scaling its cell"}, "ground_state": {"method": "r²SCAN", "program": "our DFT code", "energy_above_hull_meV_per_atom": 0, "magnetic_order": "none"}, "run_times": {"this_property": ["Our DFT code, r²SCAN single point with Bader charges (12 atoms, 180 k-points): 22 s on 4 vCPUs (Intel Xeon)."]}}